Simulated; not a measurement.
{"property": "wetting of a surface by a metal: the energies of its first pseudomorphic layers", "metal": "Ag", "substrate": "W(110)", "series": ["Whole layers on W(110), by the metal", "Whole layers of Ag, by the substrate"], "slab": "The slab was cut from the bulk crystal, and its lowest 2 atoms are held. Its cell has 8 atoms.", "method": "Plane-wave PAW DFT, with a dipole correction, a 17×15 k-mesh and 0.15 eV of Gaussian smearing, from which the energies are extrapolated to none. r²SCAN+rVV10 (cutoff 450 eV) chose the structures. PBEsol (420 eV), rev-vdW-DF2 (420 eV) and RPBE (420 eV) relaxed those again wherever they give a value, with no wider search. Each of these has its own lattice constant. In the DFT code each final energy had a search for lower electronic states with collinear spins, which doesn't try every magnetic order. There is no spin–orbit, zero-point or thermal term, and no vibrations were calculated. The free atom is in each method's lowest state, which needn't be the real atom's.", "search": "Each layer has one atom in the face's smallest cell. It was relaxed from each deep hollow of the best stack so far. Each method then relaxed the best again from a shifted start with no symmetry, while the other places may be saddles. The buried layer began as the first, with its atom and the substrate's top one swapped. The face's smallest cell allows nothing with a longer period, such as a slightly denser or looser layer, a dislocation, a ripple, or an alloy or antiferromagnetic order within a layer, any of which could lie lower. The clean face is unreconstructed too, which favours wetting where the real one reconstructs.", "definitions": "A layer's energy is the best stack's with it less the best without it, for each atom, over the unstrained bulk metal. If the first is negative, a whole layer is lower than large islands on this bare surface, so the metal wets it in equilibrium. If it's positive, this pseudomorphic layer alone doesn't wet.", "known_errors": "This method missed our own mark against measurements. In r²SCAN+rVV10 the first layer's sign gave the observed growth in 29 of 35 pairs, and wrongly said 'wets' in 1 and 'does not wet' in 5, while guessing that metals alone are wetted gets 29. Most of the latter misses are cobalt's. Real growth needn't be in equilibrium, and no nitride or carbide was among those pairs. On twelve of their own faces, metals' layers, which should be zero, were within 0.04 eV of it (about 1% of their cohesive energies). The smallest cell can hold a layer that isn't stable. Growing a stack layer by layer can miss a lower one. ", "layers'_energies_over_the_bulk_metal_eV": {"layer 1": {"r²SCAN+rVV10": -0.32, "PBEsol": -0.38, "rev-vdW-DF2": -0.36, "RPBE": -0.35}, "layer 2": {"r²SCAN+rVV10": -0.05, "PBEsol": -0.03, "rev-vdW-DF2": -0.03, "RPBE": 0.0}, "layer 3": {"r²SCAN+rVV10": 0.03, "PBEsol": 0.03, "rev-vdW-DF2": 0.04, "RPBE": 0.05}}, "agreement_on_the_sign": {"layer 1": "all 4 methods agree", "layer 2": "too close to tell, as a value is within 0.04 eV of zero", "layer 3": "too close to tell, as a value is within 0.04 eV of zero"}, "first_layer's_change_of_the_surface_energy_J_per_m2": {"r²SCAN+rVV10": -0.74, "PBEsol": -0.86, "rev-vdW-DF2": -0.82, "RPBE": -0.77}, "first_layer's_binding_against_free_atoms_eV": {"r²SCAN+rVV10": 3.5, "PBEsol": 3.47, "rev-vdW-DF2": 3.13, "RPBE": 2.36}, "first_layer_buried_under_the_substrate's_top_layer_over_lying_on_it_eV": {"r²SCAN+rVV10": 1.94, "PBEsol": 1.81, "rev-vdW-DF2": 1.8, "RPBE": 1.87}, "free_atom's_unpaired_electrons": {"r²SCAN+rVV10": 1.0, "PBEsol": 1.0, "rev-vdW-DF2": 1.0, "RPBE": 1.0}, "bulk_metal_cohesive_energy_eV": {"r²SCAN+rVV10": 3.17, "PBEsol": 3.09, "rev-vdW-DF2": 2.77, "RPBE": 2.02}, "in_r²SCAN+rVV10": {"surface_cell_ang": [[2.738, 0.0], [1.825, 2.581]], "bulk_metal": "fcc, with a = 4.077 Å", "principal_strains_of_the_layers_percent": {"against its own fcc (111)": [9.7, -10.5], "against bcc (110) at the same volume per atom": [-2.3, -2.3]}, "clean_slab": {"work_function_eV": 4.96}, "with 1 layer": {"neighbours_beneath_from_the_first_layer_up": ["2 W at 2.86 Å and 1 W at 3.10 Å"], "bader_charges_from_the_first_layer_up_e": [-0.16], "Hirshfeld_moments_from_the_first_layer_up_muB": [0.0], "top_layer's_d_band_centre_within_-10_to_8_eV_of_the_Fermi_level_eV": -4.57, "work_function_eV": 4.55, "atoms_ang": ["W 0.000 0.000 2.000", "W 0.913 1.291 4.236", "W 0.002 -0.001 6.477", "W 0.915 1.289 8.711", "W 0.004 -0.002 10.953", "W 0.917 1.288 13.186", "W 0.004 -0.003 15.423", "W 0.916 1.289 17.610", "Ag 2.028 2.437 19.985"]}, "with 2 layers": {"neighbours_beneath_from_the_first_layer_up": ["2 W at 2.86 Å and 1 W at 3.08 Å", "2 Ag at 2.83 Å and 1 Ag at 2.97 Å"], "top_layer's_other_places_over_this_one_eV": {"2 Ag at 2.82 Å and 1 Ag at 3.03 Å, and straight above W at a depth of 4.69 Å": 0.0}, "bader_charges_from_the_first_layer_up_e": [-0.12, -0.03], "Hirshfeld_moments_from_the_first_layer_up_muB": [0.0, 0.0], "top_layer's_d_band_centre_within_-10_to_8_eV_of_the_Fermi_level_eV": -4.47, "work_function_eV": 4.32, "atoms_ang": ["W 0.000 0.000 2.000", "W 0.913 1.291 4.236", "W 0.000 0.000 6.476", "W 0.913 1.291 8.709", "W 0.000 0.000 10.950", "W 0.914 1.291 13.184", "W 0.000 0.001 15.418", "W 0.906 1.296 17.617", "Ag 2.037 2.430 19.983", "Ag 3.258 3.499 22.300"]}, "with 3 layers": {"neighbours_beneath_from_the_first_layer_up": ["2 W at 2.86 Å and 1 W at 3.08 Å", "1 Ag at 2.84 Å, 1 Ag at 2.85 Å and 1 Ag at 2.96 Å", "2 Ag at 2.84 Å and 1 Ag at 3.00 Å"], "top_layer's_other_places_over_this_one_eV": {"2 Ag at 2.84 Å and 1 Ag at 3.02 Å, and straight above Ag at a depth of 4.67 Å": 0.0}, "bader_charges_from_the_first_layer_up_e": [-0.14, 0.01, -0.02], "Hirshfeld_moments_from_the_first_layer_up_muB": [0.0, 0.0, 0.0], "top_layer's_d_band_centre_within_-10_to_8_eV_of_the_Fermi_level_eV": -4.48, "work_function_eV": 4.41, "atoms_ang": ["W 0.000 0.000 2.000", "W 0.913 1.291 4.236", "W 0.001 -0.001 6.476", "W 0.915 1.289 8.710", "W 0.004 -0.003 10.951", "W 0.919 1.287 13.185", "W 0.006 -0.004 15.422", "W 0.915 1.290 17.622", "Ag 2.050 2.423 19.990", "Ag 3.293 3.481 22.320", "Ag 4.493 4.570 24.656"]}, "with the buried layer": {"top_atoms_ang": ["W 0.912 1.292 13.183", "W -0.003 0.003 15.382", "Ag 0.975 1.247 17.760", "W 2.342 2.219 20.117"]}}, "run_times": ["r²SCAN+rVV10 relaxation of a bulk metal in the DFT code, 2 runs (1 atoms): 8 to 9 s each on 8 vCPUs (AMD EPYC).", "r²SCAN+rVV10 relaxation of a clean slab (8 atoms): 81 s on 16 vCPUs (AMD EPYC).", "r²SCAN+rVV10 relaxation of whole layers, with the search for lower states, in the DFT code, 12 runs (9 to 11 atoms): 176 to 342 s each on 8 vCPUs (AMD EPYC).", "r²SCAN+rVV10 relaxation of whole layers from a shifted start, with no symmetry, in the DFT code, 4 runs (9 to 11 atoms): 68 to 114 s each on 8 vCPUs (AMD EPYC).", "PBEsol relaxation of a bulk metal in the DFT code, 2 runs (1 atoms): 8 s each on 8 vCPUs (AMD EPYC).", "PBEsol relaxation of a clean slab (8 atoms): 12 s on 16 vCPUs (AMD EPYC).", "PBEsol relaxation of whole layers, with the search for lower states, in the DFT code, 4 runs (9 to 11 atoms): 87 to 153 s each on 8 vCPUs (AMD EPYC).", "PBEsol relaxation of whole layers from a shifted start, with no symmetry, in the DFT code, 4 runs (9 to 11 atoms): 30 to 130 s each on 8 vCPUs (AMD EPYC).", "rev-vdW-DF2 relaxation of a bulk metal in the DFT code, 2 runs (1 atoms): 6 to 12 s each on 8 vCPUs (AMD EPYC).", "rev-vdW-DF2 relaxation of a clean slab (8 atoms): 13 s on 16 vCPUs (AMD EPYC).", "rev-vdW-DF2 relaxation of whole layers, with the search for lower states, in the DFT code, 4 runs (9 to 11 atoms): 86 to 123 s each on 8 vCPUs (AMD EPYC).", "rev-vdW-DF2 relaxation of whole layers from a shifted start, with no symmetry, in the DFT code, 4 runs (9 to 11 atoms): 35 to 118 s each on 8 vCPUs (AMD EPYC).", "RPBE relaxation of a bulk metal in the DFT code, 2 runs (1 atoms): 7 to 8 s each on 8 vCPUs (AMD EPYC).", "RPBE relaxation of a clean slab (8 atoms): 15 s on 16 vCPUs (AMD EPYC).", "RPBE relaxation of whole layers, with the search for lower states, in the DFT code, 4 runs (9 to 11 atoms): 81 to 267 s each on 8 vCPUs (AMD EPYC).", "RPBE relaxation of whole layers from a shifted start, with no symmetry, in the DFT code, 4 runs (9 to 11 atoms): 38 to 111 s each on 8 vCPUs (AMD EPYC).", "r²SCAN+rVV10 single point of a clean slab, with the search for lower states, in the DFT code (8 atoms): 69 s on 16 vCPUs (AMD EPYC).", "r²SCAN+rVV10 states of a free atom in the DFT code (1 atoms): 28 s on 8 vCPUs (AMD EPYC).", "PBEsol single point of a clean slab, with the search for lower states, in the DFT code (8 atoms): 36 s on 16 vCPUs (AMD EPYC).", "PBEsol states of a free atom in the DFT code (1 atoms): 9 s on 8 vCPUs (AMD EPYC).", "rev-vdW-DF2 single point of a clean slab, with the search for lower states, in the DFT code (8 atoms): 37 s on 16 vCPUs (AMD EPYC).", "rev-vdW-DF2 states of a free atom in the DFT code (1 atoms): 23 s on 8 vCPUs (AMD EPYC).", "RPBE single point of a clean slab, with the search for lower states, in the DFT code (8 atoms): 39 s on 16 vCPUs (AMD EPYC).", "RPBE states of a free atom in the DFT code (1 atoms): 10 s on 8 vCPUs (AMD EPYC)."]}